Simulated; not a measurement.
{"material": "P-4m2 Si₃Ge(112) [diamond structure (110)] on P-4m2 AlInP₂(112) [zincblende (110)]", "family": "junctions of semiconductors and insulators", "design": {"substrate": "AlInP2", "film": "Si3Ge", "fit": 1}, "method": "One abrupt interface between two stoichiometric slabs in vacuum, at 0 K, with the film strained to the substrate. Indices are on the axes of each space group's standard setting. Each crystal was relaxed beforehand in r²SCAN+rVV10 in VASP. The learned potential PET-MAD ranked its faces and endings, and with D3 chose the arrangement, and but for magnetic metals and some other magnets set the film's thinning and inner displacements and each slab's far face, which DFT holds as they are. r²SCAN+rVV10 in our DFT code (PAW, 480 eV, dipole correction) relaxed up to 6 Å on each side of the interface, and the same atoms of each slab alone, for up to three pairs of endings. The values are those of the pair with the highest work of separation less the cost of its two cuts, which is the potential's less what the bare slabs gain in DFT. Band edges are those of the unstrained bulk crystals in HSE06, plus any spin–orbit shift from r²SCAN in VASP, lined up by the atoms' potentials in each slab's middle, and followed to the interface along any field there.", "check_against_measurements": {"summary": "The valence offsets were compared with published measurements on 103 pairs, whatever face was measured, and the conduction offsets on 40, many of them derived from measured gaps. They were 0.91 and 0.93 eV off (root mean square). Half of the valence offsets were within 0.38 eV, but 19 missed by over 1 eV, and the worst by 3.9 eV. Sorted afterwards, those with a face that is said to be made neutral by a partly filled plane, or with a warning of a field, did no better than predicting no change, and those with a gap of over 6 eV were about 1.2 eV off. The work and the dipole are unchecked. About a fifth of the library was added after this comparison: most of its magnets, ordered alloys and semimetals, every crystal of over 24 atoms, and those with Pr, Nd or a noble gas.", "properties": {"valence offset": {"bar": "missed, with a mean error in a change of 0.92 eV, against a bar of 0.35 and 1.76 for predicting no change", "least_change_taken_as_resolved": "0.95 eV"}, "conduction offset": {"bar": "missed, with a mean error in a change of 0.70 eV, against a bar of 0.35 and 1.42 for predicting no change", "least_change_taken_as_resolved": "0.95 eV"}}}, "warnings": ["AlInP₂ is a small ordered cell, which stands for a crystal whose mixed atoms are usually disordered. Its gap and band edges may differ from a random one's by a few tenths of an eV.", "Si₃Ge is a small ordered cell, which stands for a crystal whose mixed atoms are usually disordered. Its gap and band edges may differ from a random one's by a few tenths of an eV.", "Nothing tests how far the two crystals would react in time, or whether this interface could be grown. Other faces, endings or oxygen contents can give very different values."], "substrate": {"formula": "AlInP2", "space_group": "P-4m2", "lattice_lengths_A": [4.0, 4.0, 5.688], "face": "(112)", "cells_in_the_ending": 1, "outer_planes_before_relaxing": "AlInP₂, AlInP₂ at 2.1 Å", "on_the_relaxed_bare_face": "each element's outermost atom lies at a depth of 0.0 Å for P, 0.7 Å for In and 0.7 Å for Al", "hse06_gap_eV": 2.19, "r2scan_rvv10_gap_without_spin_orbit_coupling_eV": 1.84, "spin_orbit_coupling_included": true, "bare_ionisation_energy_eV": 5.84, "bare_electron_affinity_eV": 3.65}, "film": {"formula": "Si3Ge", "space_group": "P-4m2", "lattice_lengths_A": [3.868, 3.868, 5.496], "face": "(112)", "cells_in_the_ending": 1, "outer_planes_before_relaxing": "Si₃Ge, Si₃Ge at 2.0 Å", "on_the_relaxed_bare_face": "each element's outermost atom lies at a depth of 0.0 Å for Ge and 0.2 Å for Si", "note": "The lattice lengths are the unstrained crystal's, and the bare levels the strained film's.", "hse06_gap_eV": 0.82, "r2scan_rvv10_gap_without_spin_orbit_coupling_eV": 0.47, "spin_orbit_coupling_included": true, "bare_ionisation_energy_eV": 5.42, "bare_electron_affinity_eV": 4.6}, "fit": "1 cell of Si₃Ge(112) on 1 of AlInP₂(112), with [1-10] along [1-10], in 45.4 Å² and 88 atoms; the film is strained by +3.5% and +3.4% in the plane and −1.6% along its normal", "values": {"valence_offset_eV": 0.73, "conduction_offset_eV": -0.63, "work_of_separation_J_per_m2": 2.41, "shortest_distance_across_A": 2.29, "interface_dipole_eV": 0.32, "alignment": "straddling (type I), with the lower conduction edge in Si₃Ge and the higher valence edge in Si₃Ge"}, "standard_errors": {}, "definitions": {"valence_offset_eV": "The film's valence edge less the substrate's.", "conduction_offset_eV": "The film's conduction edge less the substrate's.", "work_of_separation_J_per_m2": "The energy to part the interface into two relaxed slabs, with the film still strained.", "shortest_distance_across_A": "The shortest distance between an atom of the substrate and one of the film.", "interface_dipole_eV": "How far joining raises the film's levels against the substrate's, from where a common vacuum level puts them."}, "search": ["the learned potential PET-MAD, with D3's dispersion, relaxed 32 placings, and has a work of separation of 2.39 J/m² for this one", "AlInP₂ ends, before relaxing and in one cell of its face, in AlInP₂, AlInP₂ at 2.1 Å", "Si₃Ge ends, before relaxing and in one cell of its face, in Si₃Ge, Si₃Ge at 2.0 Å", "AlInP₂'s indices are on its ordered cell's axes, and its (112) is the (110) face of its parent zincblende", "Si₃Ge's indices are on its ordered cell's axes, and its (112) is the (110) face of its parent diamond structure", "the far face of Si₃Ge, away from the interface, is capped with hydrogen, which the count of atoms includes"], "other_endings": [], "bonding": "shortest distance across 2.29 Å (Si–P, the film's atom first); contacts within 1.17 times their covalent radii and 0.7 Å of both atoms' shortest: Si–P 4.4 per nm² at 2.29 Å, Si–Al 2.2 per nm² at 2.48 Å, Ge–In 2.2 per nm² at 2.59 Å", "structure": {"cell_A": [[5.656, 0.0, 0.0], [0.0, 8.022, 0.0], [0.0, 0.0, 53.76]], "symbols": "P In Al P P In Al P P In Al P P In Al P P In Al P P In Al P P In Al P P In Al P P In Al P Si Ge Si Si Si Ge Si Si Si Ge Si Si Si Ge Si Si Si Ge Si Si Si Ge Si Si Si Ge Si Si Si Ge Si Si Si Ge Si Si Si Ge Si Si Si Ge Si Si Si Ge Si Si H H H H", "substrate_atoms": 36, "positions_from_the_learned_potential_A": [[4.18, 5.84, 6.65], [5.26, 7.99, 7.32], [5.23, 3.91, 7.37], [3.98, 2.04, 6.81], [1.39, 3.85, 8.85], [2.83, 5.94, 8.82], [2.82, 1.95, 8.87], [1.42, 0.02, 9.04], [4.22, 1.86, 10.82], [5.63, 3.96, 10.96], [5.64, 7.96, 10.96], [4.2, 6.05, 10.99], [1.41, 7.88, 12.85], [2.83, 1.95, 12.94], [2.83, 5.96, 12.94], [1.41, 4.05, 13.03], [4.24, 5.88, 14.85], [5.66, 7.98, 14.94], [-0.0, 3.97, 14.94], [4.24, 2.05, 15.03], [1.41, 3.89, 16.86], [2.83, 5.98, 16.95], [2.83, 1.97, 16.95], [1.41, 0.06, 17.04], [4.23, 1.88, 18.87], [5.65, 3.97, 18.93], [5.65, 7.99, 18.93], [4.24, 6.07, 19.06], [1.39, 7.89, 20.83], [2.82, 1.97, 20.97], [2.81, 6.0, 20.96], [1.41, 4.08, 21.02], [4.2, 5.89, 22.94], [0.07, 7.95, 22.99], [0.08, 4.02, 22.98], [4.33, 2.08, 23.03], [0.23, 4.06, 45.84], [4.6, 2.01, 45.82], [4.59, 6.06, 45.81], [0.28, 0.0, 45.81], [3.09, 6.06, 43.98], [1.74, 4.02, 43.98], [1.74, 0.02, 43.95], [3.12, 2.0, 43.94], [0.29, 0.04, 42.08], [4.57, 6.03, 42.07], [4.56, 2.02, 42.06], [0.29, 4.0, 42.05], [3.12, 2.06, 40.17], [1.75, 0.01, 40.16], [1.72, 4.02, 40.16], [3.11, 5.99, 40.15], [0.29, 4.05, 38.26], [4.58, 2.01, 38.25], [4.54, 6.02, 38.25], [0.29, 7.99, 38.24], [3.12, 6.05, 36.35], [1.75, 4.0, 36.34], [1.72, 8.01, 36.34], [3.11, 1.96, 36.33], [0.29, 0.02, 34.44], [4.58, 6.0, 34.43], [4.54, 1.99, 34.44], [0.29, 3.96, 34.43], [3.12, 2.02, 32.54], [1.75, 8.0, 32.53], [1.72, 3.98, 32.53], [3.11, 5.95, 32.52], [0.29, 4.01, 30.63], [4.58, 1.97, 30.62], [4.54, 5.98, 30.62], [0.29, 7.95, 30.61], [3.12, 6.02, 28.71], [1.75, 3.98, 28.72], [1.73, 7.99, 28.73], [3.12, 1.95, 28.69], [0.31, 0.0, 26.84], [4.58, 5.99, 26.78], [4.57, 1.98, 26.8], [0.29, 3.95, 26.81], [3.08, 2.04, 24.93], [1.77, 8.0, 24.95], [1.66, 3.98, 24.9], [3.04, 5.94, 24.91], [1.03, 4.06, 47.1], [3.76, 1.99, 47.11], [3.81, 6.08, 47.08], [1.07, 8.02, 47.08]], "relaxed_positions_A": [[4.18, 5.84, 6.65], [5.26, 7.99, 7.32], [5.23, 3.91, 7.37], [3.98, 2.04, 6.81], [1.39, 3.85, 8.85], [2.83, 5.94, 8.82], [2.82, 1.95, 8.87], [1.42, 0.02, 9.04], [4.22, 1.86, 10.82], [5.63, 3.96, 10.96], [5.64, 7.96, 10.96], [4.2, 6.05, 10.99], [1.41, 7.88, 12.85], [2.83, 1.95, 12.94], [2.83, 5.96, 12.94], [1.41, 4.05, 13.03], [4.24, 5.88, 14.85], [5.66, 7.98, 14.94], [0.0, 3.97, 14.94], [4.24, 2.05, 15.03], [1.41, 3.89, 16.86], [2.83, 5.98, 16.95], [2.83, 1.97, 16.95], [1.41, 0.06, 17.04], [4.23, 1.88, 18.87], [5.65, 3.97, 18.94], [5.65, 7.99, 18.94], [4.24, 6.07, 19.06], [1.4, 7.89, 20.84], [2.82, 1.97, 20.98], [2.82, 5.99, 20.97], [1.42, 4.08, 21.02], [4.21, 5.9, 22.94], [0.08, 7.95, 23.0], [0.08, 4.03, 22.99], [4.34, 2.07, 23.03], [0.22, 4.06, 45.87], [4.59, 2.02, 45.85], [4.58, 6.06, 45.84], [0.28, 0.01, 45.84], [3.09, 6.07, 44.01], [1.73, 4.03, 44.01], [1.74, 0.03, 43.99], [3.11, 2.01, 43.98], [0.28, 0.05, 42.11], [4.56, 6.03, 42.1], [4.55, 2.03, 42.09], [0.28, 4.0, 42.08], [3.11, 2.06, 40.2], [1.74, 0.02, 40.19], [1.71, 4.03, 40.19], [3.11, 6.0, 40.18], [0.28, 4.06, 38.29], [4.57, 2.02, 38.28], [4.54, 6.02, 38.28], [0.28, 7.99, 38.28], [3.11, 6.05, 36.39], [1.74, 4.01, 36.38], [1.71, 8.02, 36.38], [3.11, 1.97, 36.37], [0.28, 0.03, 34.48], [4.57, 6.01, 34.47], [4.54, 2.0, 34.47], [0.28, 3.96, 34.46], [3.11, 2.02, 32.57], [1.74, 8.0, 32.56], [1.71, 3.99, 32.56], [3.11, 5.96, 32.55], [0.28, 4.02, 30.66], [4.57, 1.98, 30.65], [4.54, 5.99, 30.65], [0.28, 7.96, 30.64], [3.12, 6.02, 28.73], [1.74, 3.99, 28.75], [1.71, 7.99, 28.75], [3.11, 1.95, 28.72], [0.3, 0.0, 26.86], [4.58, 5.99, 26.79], [4.56, 1.99, 26.81], [0.29, 3.96, 26.83], [3.09, 2.04, 24.94], [1.77, 8.01, 24.96], [1.65, 3.98, 24.91], [3.05, 5.94, 24.92], [1.03, 4.07, 47.13], [3.76, 2.0, 47.15], [3.8, 6.09, 47.11], [1.07, 8.03, 47.11]], "largest_force_eV_per_A": 0.016}, "run_times": ["structure search with the learned potential PET-MAD and D3 (88 atoms): 182 s on 16 vCPUs (Intel Xeon).", "r²SCAN+rVV10 potentials and edges of a bulk crystal in our DFT code, 2 runs (4 atoms): 4 to 5 s each on 16 vCPUs (AMD EPYC).", "HSE06 band edges of a bulk crystal in our DFT code, 2 runs (4 atoms): 7 s each on 16 vCPUs (AMD EPYC).", "r²SCAN+rVV10 relaxation of a slab in our DFT code, 3 runs (36 to 88 atoms): 31 to 84 s each on 16 vCPUs (AMD EPYC).", "r²SCAN+rVV10 single point of a slab in our DFT code, 3 runs (36 to 88 atoms): 21 to 59 s each on 16 vCPUs (AMD EPYC)."]}